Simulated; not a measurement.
{"material": "Pbcm CaNb₂O₄(010) on R-3m LiCoO₂(0001)", "family": "junctions of semiconductors and insulators", "design": {"substrate": "LiCoO2", "film": "CaNb2O4", "fit": 1}, "method": "One abrupt interface between two stoichiometric slabs in vacuum, at 0 K, with the film strained to the substrate. Indices are on the axes of each space group's standard setting. Each crystal was relaxed beforehand in r²SCAN+rVV10 in VASP. The learned potential PET-MAD ranked its faces and endings, and with D3 chose the arrangement, and but for magnetic metals and some other magnets set the film's thinning and inner displacements and each slab's far face, which DFT holds as they are. r²SCAN+rVV10 in our DFT code (PAW, 480 eV, dipole correction) relaxed up to 6 Å on each side of the interface, and the same atoms of each slab alone, for up to three pairs of endings. The values are those of the pair with the highest work of separation less the cost of its two cuts, which is the potential's less what the bare slabs gain in DFT. Band edges are those of the unstrained bulk crystals in HSE06, plus any spin–orbit shift from r²SCAN in VASP, lined up by the atoms' potentials in each slab's middle, and followed to the interface along any field there.", "check_against_measurements": {"summary": "The valence offsets were compared with published measurements on 103 pairs, whatever face was measured, and the conduction offsets on 40, many of them derived from measured gaps. They were 0.91 and 0.93 eV off (root mean square). Half of the valence offsets were within 0.38 eV, but 19 missed by over 1 eV, and the worst by 3.9 eV. Sorted afterwards, those with a face that is said to be made neutral by a partly filled plane, or with a warning of a field, did no better than predicting no change, and those with a gap of over 6 eV were about 1.2 eV off. The work and the dipole are unchecked. About a fifth of the library was added after this comparison: most of its magnets, ordered alloys and semimetals, every crystal of over 24 atoms, and those with Pr, Nd or a noble gas.", "properties": {"valence offset": {"bar": "missed, with a mean error in a change of 0.92 eV, against a bar of 0.35 and 1.76 for predicting no change", "least_change_taken_as_resolved": "0.95 eV"}, "conduction offset": {"bar": "missed, with a mean error in a change of 0.70 eV, against a bar of 0.35 and 1.42 for predicting no change", "least_change_taken_as_resolved": "0.95 eV"}}}, "known_limit": "Our DFT code often warns that a k-mesh, which is shifted off Γ, lacks the crystal's symmetry. For 107 bulk crystals with that warning, the HSE06 gaps were within 0.1 eV of VASP's. Its effect on the slabs is untested.", "warnings": ["LiCoO₂ is taken to have no magnetic order, and so has no spin here, whether or not r²SCAN would give it a moment.", "Only those faces of CaNb₂O₄ that have small cells were tried, so it may have one of lower energy.", "Nothing tests how far the two crystals would react in time, or whether this interface could be grown. Other faces, endings or oxygen contents can give very different values."], "caution": "Some of these results are doubtful; see the notes after them.", "substrate": {"formula": "LiCoO2", "space_group": "R-3m", "lattice_lengths_A": [2.803, 2.803, 13.86], "face": "(0001)", "cells_in_the_ending": 2, "outer_planes_before_relaxing": "Li, O₂ at 1.3 Å, Co₂ at 2.3 Å", "on_the_relaxed_bare_face": "each element's outermost atom lies at a depth of 0.0 Å for Li, 0.9 Å for O and 1.9 Å for Co", "hse06_gap_eV": 4.25, "r2scan_rvv10_gap_without_spin_orbit_coupling_eV": 1.92, "spin_orbit_coupling_included": false, "bare_ionisation_energy_eV": 4.04, "bare_electron_affinity_eV": -0.21}, "film": {"formula": "CaNb2O4", "space_group": "Pbcm", "lattice_lengths_A": [5.048, 11.88, 5.831], "face": "(010)", "cells_in_the_ending": 1, "outer_planes_before_relaxing": "Ca, O₄ at 1.6 Å, Nb₄ at 2.9 Å (the cut goes through a plane of Ca₂, and leaves it partly filled, with Ca)", "on_the_relaxed_bare_face": "each element's outermost atom lies at a depth of 0.0 Å for Ca, 1.4 Å for O and 2.7 Å for Nb", "note": "The lattice lengths are the unstrained crystal's, and the bare levels the strained film's.", "hse06_gap_eV": 2.09, "r2scan_rvv10_gap_without_spin_orbit_coupling_eV": 1.5, "spin_orbit_coupling_included": true, "bare_ionisation_energy_eV": 1.89, "bare_electron_affinity_eV": -0.2}, "fit": "1 cell of CaNb₂O₄(010) on 4 of LiCoO₂(0001), with [100] along [1-100], in 27.2 Å² and 120 atoms; the film is strained by −3.8% and −3.9% in the plane and +1.5% along its normal", "values": {"valence_offset_eV": 2.93, "conduction_offset_eV": 0.77, "work_of_separation_J_per_m2": 2.62, "shortest_distance_across_A": 2.03, "interface_dipole_eV": 0.78, "alignment": "staggered (type II), with the lower conduction edge in LiCoO₂ and the higher valence edge in CaNb₂O₄"}, "standard_errors": {"work_of_separation_J_per_m2": 0.01, "valence_offset_eV": 0.15, "conduction_offset_eV": 0.15, "interface_dipole_eV": 0.2}, "definitions": {"valence_offset_eV": "The film's valence edge less the substrate's.", "conduction_offset_eV": "The film's conduction edge less the substrate's.", "work_of_separation_J_per_m2": "The energy to part the interface into two relaxed slabs, with the film still strained.", "shortest_distance_across_A": "The shortest distance between an atom of the substrate and one of the film.", "interface_dipole_eV": "How far joining raises the film's levels against the substrate's, from where a common vacuum level puts them.", "standard_errors": "Rough allowances for tied endings, a field in a slab, charge in r²SCAN's bands or a semimetal's gap on the k-mesh. They aren't statistical, and leave out the method's own error."}, "search": ["the learned potential PET-MAD, with D3's dispersion, relaxed 32 placings of 2 pairs of endings, and has a work of separation of 2.81 J/m² for this one", "LiCoO₂(0001) is made neutral by a partly filled outer plane, and ends, before relaxing and in 2 cells of its face, in Li, O₂ at 1.3 Å, Co₂ at 2.3 Å", "CaNb₂O₄ ends, before relaxing and in one cell of its face, in Ca, O₄ at 1.6 Å, Nb₄ at 2.9 Å (the cut goes through a plane of Ca₂, and leaves it partly filled, with Ca)"], "other_endings": ["in the same DFT with CaNb₂O₄ ending in Ca, O₄ at 1.7 Å, Nb₄ at 3.0 Å (the cut goes through a plane of Ca₂, and leaves it partly filled, with Ca), which ranks 0.07 J/m² behind: valence offset +3.22 eV, conduction offset +1.06 eV, dipole +1.18 eV and work of separation 2.60 J/m², with a bare ionisation energy of 2.00 eV for CaNb₂O₄ and O–Li nearest across (its joined cell's furthest atom, of Li, moved 0.32 Å; less sure, for states deep in a bare slab's gap)", "another pair of endings ties with the first, in this ranking or in the potential's alone, so its values could have come first"], "bonding": "shortest distance across 2.03 Å (O–Li, the film's atom first); contacts within 1.17 times their covalent radii and 0.7 Å of both atoms' shortest: O–Li 14.7 per nm² at 2.03–2.19 Å, Ca–O 11.0 per nm² at 2.21–2.23 Å", "structure": {"cell_A": [[-4.205, -2.428, 0.0], [2.803, -4.855, 0.0], [0.0, 0.0, 56.0]], "symbols": "Li O O Co Co O O Li Li O O Co Co O O Li Li O O Co Co O O Li Li O O Co Co O O Li Li O O Co Co O O Li Li O O Co Co O O Li Li O O Co Co O O Li Li O O Co Co O O Li Ca O O O O Nb Nb Nb Nb O O O O Ca Ca O O O O Nb Nb Nb Nb O O O O Ca Ca O O O O Nb Nb Nb Nb O O O O Ca Ca O O O O Nb Nb Nb Nb O O O O Ca", "substrate_atoms": 64, "positions_from_the_learned_potential_A": [[-1.44, -4.07, 7.0], [-2.79, -4.85, 7.94], [-1.42, -2.44, 7.88], [0.01, -3.23, 8.9], [-2.81, -3.24, 8.94], [-1.39, -4.04, 9.94], [-0.02, -1.63, 9.93], [-1.4, -2.43, 11.23], [-2.8, -4.85, 11.24], [-2.8, -3.24, 12.55], [-0.0, -3.24, 12.55], [0.0, -1.62, 13.57], [-1.4, -4.05, 13.57], [-1.4, -2.43, 14.59], [-2.8, -4.86, 14.59], [0.0, -3.24, 15.88], [-2.8, -3.24, 15.88], [-1.4, -4.05, 17.17], [-0.0, -1.62, 17.17], [-2.8, -4.86, 18.19], [-1.4, -2.43, 18.19], [0.0, -3.24, 19.21], [-2.8, -3.24, 19.21], [0.0, -1.61, 20.5], [-1.41, -4.05, 20.5], [-1.41, -2.44, 21.8], [-2.79, -4.85, 21.82], [-2.79, -3.24, 22.84], [-0.01, -3.24, 22.82], [-0.04, -1.65, 23.82], [-1.38, -4.03, 23.87], [-1.28, -2.59, 25.22], [-2.85, -1.64, 7.0], [-4.19, -2.42, 7.94], [-0.02, -4.87, 7.88], [-1.39, -0.81, 8.9], [-1.41, -5.67, 8.94], [-2.79, -1.61, 9.94], [1.39, -4.06, 9.93], [0.0, -4.86, 11.23], [-4.2, -2.43, 11.24], [-1.4, -5.66, 12.55], [1.4, -5.66, 12.55], [1.4, -4.05, 13.57], [0.0, -6.47, 13.57], [0.0, -4.86, 14.59], [-1.4, -7.28, 14.59], [1.4, -5.66, 15.88], [-1.4, -5.66, 15.88], [-0.0, -6.47, 17.17], [1.4, -4.05, 17.17], [-1.4, -7.28, 18.19], [0.0, -4.86, 18.19], [1.4, -5.66, 19.21], [-1.4, -5.66, 19.21], [1.41, -4.04, 20.5], [-0.01, -6.47, 20.51], [-0.02, -4.85, 21.8], [-1.39, -7.27, 21.82], [-1.41, -5.65, 22.84], [1.4, -5.67, 22.8], [1.35, -4.06, 23.82], [0.05, -6.44, 23.87], [-0.1, -4.66, 25.23], [-1.38, -4.02, 49.0], [-1.36, -5.63, 47.53], [-2.76, -3.2, 47.53], [0.04, -3.2, 47.54], [1.42, -5.64, 47.47], [-2.77, -4.83, 46.22], [-1.36, -2.39, 46.2], [0.05, -4.82, 46.2], [-1.38, -7.26, 46.22], [0.03, -3.21, 44.89], [1.46, -5.62, 44.89], [-1.38, -5.63, 44.85], [-2.78, -3.21, 44.85], [0.13, -6.38, 43.24], [1.3, -2.47, 43.17], [-1.41, -5.67, 41.55], [-2.83, -3.21, 41.55], [-0.03, -3.24, 41.52], [1.38, -5.65, 41.49], [-1.42, -4.03, 40.22], [-0.03, -1.61, 40.19], [1.38, -4.04, 40.19], [-0.02, -6.46, 40.16], [-0.02, -3.22, 38.89], [1.37, -5.66, 38.86], [-1.43, -5.64, 38.83], [-2.81, -3.25, 38.83], [2.7, -4.9, 37.2], [-1.28, -3.96, 37.14], [-1.35, -5.65, 35.52], [-2.78, -3.18, 35.52], [0.05, -3.19, 35.49], [1.44, -5.63, 35.46], [-2.77, -4.82, 34.19], [-1.35, -2.39, 34.16], [0.05, -4.82, 34.16], [-1.36, -7.25, 34.13], [0.04, -3.21, 32.86], [1.45, -5.62, 32.82], [-1.37, -5.61, 32.8], [-2.75, -3.22, 32.8], [0.13, -6.38, 31.17], [1.3, -2.47, 31.11], [-1.4, -5.66, 29.5], [-2.82, -3.21, 29.5], [-0.02, -3.23, 29.45], [1.4, -5.65, 29.44], [-1.4, -4.03, 28.15], [-0.01, -1.62, 28.13], [1.38, -4.04, 28.13], [-0.01, -6.46, 28.14], [-0.03, -3.24, 26.8], [1.36, -5.68, 26.79], [-1.39, -5.63, 26.83], [-2.78, -3.22, 26.83], [-1.4, -7.28, 25.28]], "relaxed_positions_A": [[-1.44, -4.07, 7.0], [-2.79, -4.85, 7.94], [-1.42, -2.44, 7.88], [0.01, -3.23, 8.9], [-2.81, -3.24, 8.94], [-1.39, -4.04, 9.94], [-0.02, -1.63, 9.93], [-1.4, -2.43, 11.23], [-2.8, -4.85, 11.24], [-2.8, -3.24, 12.55], [0.0, -3.24, 12.55], [0.0, -1.62, 13.57], [-1.4, -4.05, 13.57], [-1.4, -2.43, 14.59], [-2.8, -4.86, 14.59], [0.0, -3.24, 15.88], [-2.8, -3.24, 15.88], [-1.4, -4.05, 17.17], [0.0, -1.62, 17.17], [-2.8, -4.86, 18.19], [-1.4, -2.43, 18.19], [0.0, -3.24, 19.21], [-2.8, -3.24, 19.21], [0.0, -1.61, 20.5], [-1.4, -4.04, 20.5], [-1.41, -2.44, 21.79], [-2.79, -4.85, 21.81], [-2.79, -3.24, 22.83], [-0.01, -3.24, 22.81], [-0.03, -1.65, 23.8], [-1.38, -4.03, 23.85], [-1.3, -2.6, 25.33], [-2.85, -1.64, 7.0], [-4.19, -2.42, 7.94], [-0.02, -4.87, 7.88], [-1.39, -0.81, 8.9], [-1.41, -5.67, 8.94], [-2.79, -1.61, 9.94], [1.39, -4.06, 9.93], [0.0, -4.86, 11.23], [-4.2, -2.43, 11.24], [-1.4, -5.66, 12.55], [1.4, -5.66, 12.55], [1.4, -4.05, 13.57], [0.0, -6.47, 13.57], [0.0, -4.86, 14.59], [-1.4, -7.28, 14.59], [1.4, -5.66, 15.88], [-1.4, -5.66, 15.88], [0.0, -6.47, 17.17], [1.4, -4.05, 17.17], [-1.4, -7.28, 18.19], [0.0, -4.86, 18.19], [1.4, -5.66, 19.21], [-1.4, -5.66, 19.21], [1.4, -4.04, 20.5], [-0.01, -6.47, 20.51], [-0.02, -4.86, 21.79], [-1.39, -7.27, 21.8], [-1.4, -5.65, 22.83], [1.4, -5.66, 22.79], [1.36, -4.05, 23.8], [0.05, -6.44, 23.84], [-0.11, -4.67, 25.34], [-1.37, -4.03, 49.01], [-1.35, -5.64, 47.54], [-2.76, -3.2, 47.54], [0.05, -3.2, 47.55], [1.43, -5.64, 47.48], [-2.77, -4.83, 46.23], [-1.36, -2.39, 46.2], [0.05, -4.82, 46.2], [-1.37, -7.26, 46.23], [0.03, -3.21, 44.9], [1.47, -5.62, 44.89], [-1.38, -5.64, 44.86], [-2.78, -3.22, 44.86], [0.13, -6.39, 43.24], [1.3, -2.47, 43.18], [-1.4, -5.68, 41.56], [-2.83, -3.21, 41.56], [-0.03, -3.24, 41.53], [1.39, -5.66, 41.5], [-1.41, -4.04, 40.23], [-0.02, -1.62, 40.2], [1.38, -4.04, 40.2], [-0.01, -6.46, 40.16], [-0.01, -3.23, 38.9], [1.38, -5.67, 38.86], [-1.43, -5.64, 38.83], [-2.8, -3.25, 38.84], [2.7, -4.9, 37.21], [-1.27, -3.96, 37.15], [-1.35, -5.65, 35.53], [-2.77, -3.19, 35.53], [0.06, -3.2, 35.5], [1.45, -5.64, 35.47], [-2.76, -4.83, 34.2], [-1.35, -2.39, 34.16], [0.05, -4.82, 34.17], [-1.36, -7.25, 34.13], [0.05, -3.21, 32.87], [1.46, -5.62, 32.83], [-1.37, -5.61, 32.81], [-2.75, -3.22, 32.8], [0.13, -6.39, 31.18], [1.3, -2.47, 31.12], [-1.4, -5.67, 29.51], [-2.82, -3.22, 29.51], [-0.01, -3.23, 29.46], [1.4, -5.66, 29.45], [-1.41, -4.04, 28.16], [-0.01, -1.62, 28.13], [1.39, -4.04, 28.13], [-0.01, -6.47, 28.14], [-0.03, -3.25, 26.78], [1.35, -5.68, 26.76], [-1.39, -5.63, 26.81], [-2.78, -3.23, 26.81], [-1.4, -7.28, 25.3]], "largest_force_eV_per_A": 0.043}, "notes_on_the_results": {"warnings": ["LiCoO₂'s bare levels, and so the dipole, are those of its partly filled plane, and may be far from a real surface's. So may the line-up, where the crystals hardly bond.", "In the slab of CaNb₂O₄, the elements' potentials have shifted from the bulk's by amounts that differ by 0.39 eV, and their mean places its edges.", "Alone, the slab of CaNb₂O₄ has states deep in its gap, as a face that isn't fully reconstructed does. Its bare levels, the dipole and the work may therefore be far from a real surface's, and so may the line-up where the crystals hardly bond."]}, "run_times": ["structure search with the learned potential PET-MAD and D3 (120 atoms): 300 s on 16 vCPUs (AMD EPYC).", "r²SCAN+rVV10 potentials and edges of a bulk crystal in our DFT code, 2 runs (4 to 28 atoms): 6 to 12 s each on 16 vCPUs (AMD EPYC, Intel Xeon).", "HSE06 band edges of a bulk crystal in our DFT code (4 atoms): 6 s on 16 vCPUs (AMD EPYC).", "HSE06 band edges of a bulk crystal in our DFT code (28 atoms): 9 s on 60 vCPUs (AMD EPYC).", "r²SCAN+rVV10 relaxation of a slab in our DFT code, 5 runs (56 to 120 atoms): 283 to 3,949 s each on 16 vCPUs (AMD EPYC).", "r²SCAN+rVV10 single point of a slab in our DFT code, 4 runs (56 to 120 atoms): 148 to 806 s each on 16 vCPUs (AMD EPYC).", "r²SCAN+rVV10 relaxation of a slab in our DFT code (64 atoms): 178 s on 16 vCPUs (AMD EPYC).", "r²SCAN+rVV10 single point of a slab in our DFT code (64 atoms): 35 s on 16 vCPUs (AMD EPYC)."]}